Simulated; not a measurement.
{"material": "F-43m ZnTe(111)B on P-3m1 Ge₂Sb₂Te₅(0001)", "family": "junctions of semiconductors and insulators", "design": {"substrate": "Ge2Sb2Te5", "film": "ZnTe", "fit": 1}, "method": "One abrupt interface between two stoichiometric slabs in vacuum, at 0 K, with the film strained to the substrate. Indices are on the axes of each space group's standard setting. Each crystal was relaxed beforehand in r²SCAN+rVV10 in VASP. The learned potential PET-MAD ranked its faces and endings, and with D3 chose the arrangement, and but for magnetic metals and some other magnets set the film's thinning and inner displacements and each slab's far face, which DFT holds as they are. r²SCAN+rVV10 in our DFT code (PAW, 480 eV, dipole correction) relaxed up to 6 Å on each side of the interface, and the same atoms of each slab alone, for up to three pairs of endings. The values are those of the pair with the highest work of separation less the cost of its two cuts, which is the potential's less what the bare slabs gain in DFT. Band edges are those of the unstrained bulk crystals in HSE06, plus any spin–orbit shift from r²SCAN in VASP, lined up by the atoms' potentials in each slab's middle, and followed to the interface along any field there.", "check_against_measurements": {"summary": "The valence offsets were compared with published measurements on 103 pairs, whatever face was measured, and the conduction offsets on 40, many of them derived from measured gaps. They were 0.91 and 0.93 eV off (root mean square). Half of the valence offsets were within 0.38 eV, but 19 missed by over 1 eV, and the worst by 3.9 eV. Sorted afterwards, those with a face that is said to be made neutral by a partly filled plane, or with a warning of a field, did no better than predicting no change, and those with a gap of over 6 eV were about 1.2 eV off. The work and the dipole are unchecked. About a fifth of the library was added after this comparison: most of its magnets, ordered alloys and semimetals, every crystal of over 24 atoms, and those with Pr, Nd or a noble gas.", "properties": {"valence offset": {"bar": "missed, with a mean error in a change of 0.92 eV, against a bar of 0.35 and 1.76 for predicting no change", "least_change_taken_as_resolved": "0.95 eV"}, "conduction offset": {"bar": "missed, with a mean error in a change of 0.70 eV, against a bar of 0.35 and 1.42 for predicting no change", "least_change_taken_as_resolved": "0.95 eV"}}}, "known_limit": "Our DFT code often warns that a k-mesh, which is shifted off Γ, lacks the crystal's symmetry. For 107 bulk crystals with that warning, the HSE06 gaps were within 0.1 eV of VASP's. Its effect on the slabs is untested.", "warnings": ["Spin–orbit coupling may close or invert Ge₂Sb₂Te₅'s gap, which these edges don't allow for, so they may be out by a few tenths of an eV.", "Ge₂Sb₂Te₅ is a small ordered cell, which stands for a crystal whose mixed atoms are usually disordered. Its gap and band edges may differ from a random one's by a few tenths of an eV.", "Nothing tests how far the two crystals would react in time, or whether this interface could be grown. Other faces, endings or oxygen contents can give very different values."], "caution": "Some of these results are doubtful; see the notes after them.", "substrate": {"formula": "Ge2Sb2Te5", "space_group": "P-3m1", "lattice_lengths_A": [4.243, 4.243, 17.33], "face": "(0001)", "cells_in_the_ending": 1, "outer_planes_before_relaxing": "Te, Sb at 1.7 Å", "on_the_relaxed_bare_face": "each element's outermost atom lies at a depth of 0.0 Å for Te, 1.7 Å for Sb and 5.4 Å for Ge", "hse06_gap_eV": 0.33, "r2scan_rvv10_gap_without_spin_orbit_coupling_eV": 0.37, "spin_orbit_coupling_included": true, "bare_ionisation_energy_eV": 4.68, "bare_electron_affinity_eV": 4.35}, "film": {"formula": "ZnTe", "space_group": "F-43m", "lattice_lengths_A": [6.085, 6.085, 6.085], "face": "(111)B", "cells_in_the_ending": 4, "outer_planes_before_relaxing": "Zn, Te₄ at 2.6 Å", "on_the_relaxed_bare_face": "each element's outermost atom lies at a depth of 0.0 Å for Te and 0.8 Å for Zn", "note": "The lattice lengths are the unstrained crystal's, and the bare levels the strained film's.", "hse06_gap_eV": 2.03, "r2scan_rvv10_gap_without_spin_orbit_coupling_eV": 1.83, "spin_orbit_coupling_included": true, "bare_ionisation_energy_eV": 5.7, "bare_electron_affinity_eV": 3.67}, "fit": "4 cells of ZnTe(111)B on 4 of Ge₂Sb₂Te₅(0001), with [1-10] along [11-20], in 62.4 Å² and 128 atoms; the film is strained by −1.4% and −1.4% in the plane and +0.9% along its normal", "values": {"valence_offset_eV": 0.32, "conduction_offset_eV": 2.02, "work_of_separation_J_per_m2": 0.37, "shortest_distance_across_A": 2.69, "interface_dipole_eV": 1.34, "alignment": "staggered (type II), with the lower conduction edge in Ge₂Sb₂Te₅ and the higher valence edge in ZnTe"}, "standard_errors": {}, "definitions": {"valence_offset_eV": "The film's valence edge less the substrate's.", "conduction_offset_eV": "The film's conduction edge less the substrate's.", "work_of_separation_J_per_m2": "The energy to part the interface into two relaxed slabs, with the film still strained.", "shortest_distance_across_A": "The shortest distance between an atom of the substrate and one of the film.", "interface_dipole_eV": "How far joining raises the film's levels against the substrate's, from where a common vacuum level puts them."}, "search": ["the learned potential PET-MAD, with D3's dispersion, relaxed 32 placings of 2 pairs of endings, and has a work of separation of 0.45 J/m² for this one", "Ge₂Sb₂Te₅ ends, before relaxing and in one cell of its face, in Te, Sb at 1.7 Å", "ZnTe(111)B is made neutral by a partly filled outer plane, and ends, before relaxing and in 4 cells of its face, in Zn, Te₄ at 2.6 Å"], "other_endings": ["in the same DFT with ZnTe ending in Te₃, Zn₄ at 0.9 Å, which ranks 0.42 J/m² behind: valence offset −1.20 eV, conduction offset +0.50 eV, dipole −0.06 eV and work of separation 0.23 J/m², with a bare ionisation energy of 5.82 eV for ZnTe and Te–Te nearest across (its joined cell's furthest atom, of Zn, moved 0.57 Å; less sure, for a field in a slab and states deep in a bare slab's gap)"], "bonding": "shortest distance across 2.69 Å (Zn–Te, the film's atom first); contacts within 1.17 times their covalent radii and 0.7 Å of both atoms' shortest: Zn–Te 4.8 per nm² at 2.69–2.71 Å", "structure": {"cell_A": [[8.487, 0.0, 0.0], [-4.243, 7.35, 0.0], [0.0, 0.0, 71.68]], "symbols": "Te Sb Te Ge Te Ge Te Sb Te Te Sb Te Ge Te Ge Te Sb Te Te Sb Te Ge Te Ge Te Sb Te Te Sb Te Ge Te Ge Te Sb Te Te Sb Te Ge Te Ge Te Sb Te Te Sb Te Ge Te Ge Te Sb Te Te Sb Te Ge Te Ge Te Sb Te Te Sb Te Ge Te Ge Te Sb Te Zn Zn Zn Te Te Te Te Zn Zn Zn Zn Te Te Te Te Zn Zn Zn Zn Te Te Te Te Zn Zn Zn Zn Te Te Te Te Zn Zn Zn Zn Te Te Te Te Zn Zn Zn Zn Te Te Te Te Zn Zn Zn Zn Te Te Te Te Zn", "substrate_atoms": 72, "positions_from_the_learned_potential_A": [[2.12, 1.23, 7.76], [0.01, 0.0, 9.47], [0.0, 2.45, 11.48], [2.12, 1.22, 13.14], [0.0, 0.0, 14.86], [0.0, 2.45, 16.58], [2.12, 1.22, 18.24], [0.0, 0.0, 20.27], [0.0, 2.45, 21.97], [2.12, 1.22, 25.08], [0.0, 0.0, 26.78], [0.0, 2.45, 28.81], [2.12, 1.22, 30.47], [0.0, 0.0, 32.19], [0.0, 2.45, 33.91], [2.15, 1.2, 35.61], [8.47, 0.01, 37.68], [-0.01, 2.45, 39.38], [0.0, 4.9, 7.76], [-2.12, 3.68, 9.47], [-2.12, 6.13, 11.48], [0.0, 4.9, 13.14], [-2.12, 3.67, 14.86], [-2.12, 6.12, 16.58], [0.0, 4.9, 18.24], [-2.12, 3.67, 20.27], [-2.12, 6.12, 21.97], [0.0, 4.9, 25.08], [-2.12, 3.67, 26.78], [-2.12, 6.12, 28.81], [0.0, 4.9, 30.47], [-2.12, 3.67, 32.19], [-2.12, 6.12, 33.91], [-0.0, 4.93, 35.61], [-2.12, 3.67, 37.67], [-2.14, 6.12, 39.37], [6.37, 1.23, 7.76], [4.25, 0.0, 9.47], [4.25, 2.45, 11.48], [6.36, 1.22, 13.14], [4.24, 0.0, 14.86], [4.24, 2.45, 16.58], [6.36, 1.22, 18.24], [4.24, 0.0, 20.27], [4.24, 2.45, 21.97], [6.36, 1.22, 25.08], [4.24, 0.0, 26.78], [4.24, 2.45, 28.81], [6.36, 1.22, 30.47], [4.24, 0.0, 32.19], [4.24, 2.45, 33.91], [6.33, 1.2, 35.61], [4.23, 0.0, 37.34], [4.24, 2.46, 39.37], [4.25, 4.9, 7.76], [2.13, 3.68, 9.47], [2.12, 6.13, 11.48], [4.24, 4.9, 13.14], [2.12, 3.67, 14.86], [2.12, 6.12, 16.58], [4.24, 4.9, 18.24], [2.12, 3.67, 20.27], [2.12, 6.12, 21.97], [4.24, 4.9, 25.08], [2.12, 3.67, 26.78], [2.12, 6.12, 28.81], [4.24, 4.9, 30.47], [2.12, 3.67, 32.19], [2.12, 6.12, 33.91], [4.24, 4.9, 35.56], [2.11, 3.67, 37.68], [2.13, 6.11, 39.38], [6.23, 3.52, 63.92], [2.31, 3.52, 63.92], [4.26, 0.12, 63.92], [1.91, 1.03, 63.89], [6.61, 1.03, 63.88], [4.27, 5.1, 63.88], [0.03, 4.84, 63.82], [6.4, 1.16, 61.24], [2.14, 1.16, 61.24], [0.03, 4.84, 61.15], [4.27, 4.85, 61.24], [-2.11, 6.06, 60.28], [2.15, 6.06, 60.28], [4.27, 2.39, 60.31], [0.02, 2.38, 60.28], [2.14, 6.06, 57.66], [-2.1, 6.06, 57.66], [0.02, 2.38, 57.66], [4.27, 2.38, 57.66], [6.39, 3.61, 56.75], [2.14, 3.61, 56.75], [0.02, 7.28, 56.75], [4.27, 7.28, 56.75], [2.14, 3.61, 54.11], [6.39, 3.61, 54.11], [4.27, 7.28, 54.11], [0.02, 7.28, 54.11], [6.39, 1.16, 53.2], [2.14, 1.16, 53.2], [0.02, 4.83, 53.2], [4.27, 4.83, 53.2], [2.14, 1.16, 50.57], [6.39, 1.16, 50.57], [4.27, 4.83, 50.57], [0.02, 4.83, 50.57], [2.14, 6.06, 49.65], [-2.1, 6.06, 49.65], [0.02, 2.38, 49.65], [4.27, 2.38, 49.65], [-2.1, 6.06, 47.02], [2.14, 6.06, 47.02], [4.27, 2.38, 47.02], [0.02, 2.38, 47.02], [2.13, 3.6, 46.13], [6.4, 3.6, 46.13], [4.27, 7.3, 46.13], [0.02, 7.28, 46.09], [-1.96, 3.53, 43.48], [1.99, 3.54, 43.48], [0.01, 7.3, 43.42], [0.02, 0.11, 43.48], [2.14, 1.16, 42.41], [6.37, 1.16, 42.41], [4.26, 4.84, 42.99], [0.01, 4.86, 42.41], [4.24, 4.9, 40.5]], "relaxed_positions_A": [[2.12, 1.23, 7.76], [0.01, 0.0, 9.47], [0.0, 2.45, 11.48], [2.12, 1.22, 13.14], [0.0, 0.0, 14.86], [0.0, 2.45, 16.58], [2.12, 1.22, 18.24], [0.0, 0.0, 20.27], [0.0, 2.45, 21.97], [2.12, 1.22, 25.08], [0.0, 0.0, 26.78], [0.0, 2.45, 28.81], [2.12, 1.22, 30.47], [0.0, 0.0, 32.19], [0.0, 2.45, 33.91], [2.12, 1.22, 35.59], [8.47, 0.02, 37.73], [0.01, 2.44, 39.44], [0.0, 4.9, 7.76], [-2.12, 3.68, 9.47], [-2.12, 6.13, 11.48], [0.0, 4.9, 13.14], [-2.12, 3.67, 14.86], [-2.12, 6.12, 16.58], [0.0, 4.9, 18.24], [-2.12, 3.67, 20.27], [-2.12, 6.12, 21.97], [0.0, 4.9, 25.08], [-2.12, 3.67, 26.78], [-2.12, 6.12, 28.81], [0.0, 4.9, 30.47], [-2.12, 3.67, 32.19], [-2.12, 6.12, 33.91], [0.0, 4.9, 35.59], [-2.13, 3.67, 37.71], [-2.09, 6.12, 39.38], [6.37, 1.23, 7.76], [4.25, 0.0, 9.47], [4.25, 2.45, 11.48], [6.36, 1.22, 13.14], [4.24, 0.0, 14.86], [4.24, 2.45, 16.58], [6.36, 1.22, 18.24], [4.24, 0.0, 20.27], [4.24, 2.45, 21.97], [6.36, 1.22, 25.08], [4.24, 0.0, 26.78], [4.24, 2.45, 28.81], [6.36, 1.22, 30.47], [4.24, 0.0, 32.19], [4.24, 2.45, 33.91], [6.36, 1.21, 35.59], [4.22, 0.01, 37.25], [4.26, 2.41, 39.38], [4.25, 4.9, 7.76], [2.13, 3.68, 9.47], [2.12, 6.13, 11.48], [4.24, 4.9, 13.14], [2.12, 3.67, 14.86], [2.12, 6.12, 16.58], [4.24, 4.9, 18.24], [2.12, 3.67, 20.27], [2.12, 6.12, 21.97], [4.24, 4.9, 25.08], [2.12, 3.67, 26.78], [2.12, 6.12, 28.81], [4.24, 4.9, 30.47], [2.12, 3.67, 32.19], [2.12, 6.12, 33.91], [4.26, 4.89, 35.55], [2.1, 3.68, 37.73], [2.1, 6.13, 39.4], [6.23, 3.54, 63.88], [2.3, 3.53, 63.88], [4.26, 0.14, 63.87], [1.9, 1.05, 63.84], [6.61, 1.05, 63.84], [4.26, 5.12, 63.84], [0.02, 4.85, 63.77], [6.39, 1.17, 61.2], [2.13, 1.17, 61.2], [0.02, 4.85, 61.11], [4.26, 4.86, 61.2], [-2.11, 6.08, 60.23], [2.15, 6.08, 60.23], [4.26, 2.4, 60.27], [0.02, 2.39, 60.23], [2.14, 6.07, 57.62], [-2.1, 6.07, 57.62], [0.02, 2.4, 57.62], [4.26, 2.4, 57.62], [6.38, 3.62, 56.7], [2.14, 3.62, 56.7], [0.02, 7.3, 56.7], [4.26, 7.3, 56.7], [2.14, 3.62, 54.07], [6.38, 3.62, 54.07], [4.26, 7.3, 54.07], [0.02, 7.3, 54.07], [6.38, 1.17, 53.16], [2.14, 1.17, 53.16], [0.02, 4.85, 53.16], [4.26, 4.85, 53.16], [2.14, 1.17, 50.52], [6.38, 1.17, 50.52], [4.26, 4.85, 50.52], [0.02, 4.85, 50.52], [2.14, 6.07, 49.61], [-2.1, 6.07, 49.61], [0.02, 2.4, 49.61], [4.26, 2.4, 49.61], [-2.1, 6.07, 46.98], [2.14, 6.07, 46.98], [4.26, 2.4, 46.98], [0.02, 2.4, 46.98], [2.13, 3.61, 46.08], [6.4, 3.61, 46.08], [4.26, 7.32, 46.08], [0.02, 7.3, 46.04], [-1.95, 3.54, 43.44], [1.99, 3.54, 43.44], [0.02, 7.31, 43.38], [0.02, 0.13, 43.44], [2.15, 1.17, 42.35], [6.37, 1.17, 42.36], [4.26, 4.85, 42.95], [0.02, 4.87, 42.36], [4.24, 4.9, 40.46]], "largest_force_eV_per_A": 0.017}, "notes_on_the_results": {"warnings": ["ZnTe's bare levels, and so the dipole, are those of its partly filled plane, and may be far from a real surface's. So may the line-up, where the crystals hardly bond.", "Alone, the slab of ZnTe has rearranged, moving an atom of Zn by 3.9 Å. Its bare levels are that slab's, and the work is measured against it."]}, "run_times": ["structure search with the learned potential PET-MAD and D3 (128 atoms): 246 s on 16 vCPUs (AMD EPYC).", "r²SCAN+rVV10 potentials and edges of a bulk crystal in our DFT code, 2 runs (2 to 9 atoms): 4 to 9 s each on 16 vCPUs (AMD EPYC).", "HSE06 band edges of a bulk crystal in our DFT code, 2 runs (2 to 9 atoms): 17 to 26 s each on 16 vCPUs (AMD EPYC, Intel Xeon).", "r²SCAN+rVV10 relaxation of a slab in our DFT code, 5 runs (56 to 128 atoms): 47 to 343 s each on 16 vCPUs (AMD EPYC, Intel Xeon).", "r²SCAN+rVV10 single point of a slab in our DFT code, 5 runs (56 to 128 atoms): 80 to 443 s each on 16 vCPUs (AMD EPYC, Intel Xeon)."]}